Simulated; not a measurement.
{"material": "amorphous Si₈₅Mg₁₅ oxide", "family": "silicate, aluminate and oxynitride glasses", "design": {"Al": 0, "Mg": 15, "Sr": 0, "La": 0, "Y": 0, "Sc": 0, "Ta": 0, "Ti": 0, "nitrogen": 0}, "nominal_atomic_percent": {"Si": 29.82, "Mg": 5.26, "O": 64.91}, "method": "One small cell of this glass, which a learned potential quenched from the melt. r²SCAN in the DFT code relaxed the atoms without spin, in a cell whose volume the potential had set, and HSE06 was run on the result. A gap lies between a cell's highest filled and lowest empty levels at Γ, so tail and defect states count. The formation energy is from the elements' crystals and O₂ and N₂ molecules, with no correction. The quench is many orders of magnitude faster than any real melt's, and the glass has no hydrogen or pores, so a deposited film may be denser or lighter. This composition may crystallise or unmix when it is really melted.", "check_against_measurements": "None of these values has been checked against measurements.", "atoms_in_the_cell": {"Mg": 4, "O": 52, "Si": 24}, "shows_crystalline_order": false, "formation_energy_ev_per_atom": -2.883, "r2scan_gap_ev": 4.465, "hse06_gap_ev": 5.525, "relaxation": {"converged": true, "steps": 8, "energy_change_ev": -0.093, "largest_force_left_ev_per_angstrom": 0.015}, "structure_from_the_learned_potential": {"cubic_cell_side_angstrom": 10.555, "positions_angstrom": {"Mg": [[0.626, 8.162, 4.936], [1.641, 4.95, 3.646], [9.897, 3.221, 4.026], [10.125, 9.67, 7.976]], "O": [[2.766, 6.943, 9.035], [7.485, 3.689, 6.638], [6.293, 0.489, 10.194], [1.346, 5.591, 7.386], [9.738, 0.599, 1.204], [9.046, 8.482, 1.106], [3.994, 7.461, 2.818], [5.069, 4.611, 6.304], [9.472, 9.721, 3.433], [7.689, 0.056, 5.286], [9.51, 5.204, 6.751], [10.171, 9.649, 5.925], [3.198, 4.36, 8.54], [6.454, 0.428, 7.616], [9.968, 3.351, 1.191], [5.17, 10.011, 5.526], [2.419, 8.279, 0.633], [2.812, 0.286, 6.475], [4.899, 7.526, 0.288], [9.519, 2.057, 9.536], [5.352, 1.456, 2.007], [4.181, 9.782, 1.738], [0.749, 4.056, 5.164], [3.561, 0.697, 3.913], [5.495, 6.496, 8.213], [7.675, 2.208, 1.003], [7.077, 6.247, 6.102], [0.454, 3.18, 7.686], [8.049, 6.418, 2.337], [5.731, 2.009, 5.82], [1.782, 4.064, 1.721], [2.109, 6.6, 4.434], [3.9, 3.193, 0.104], [1.161, 5.071, 10.119], [0.613, 8.501, 9.068], [4.586, 7.028, 5.531], [0.967, 0.72, 8.278], [2.961, 9.615, 8.896], [8.506, 4.731, 4.369], [1.426, 2.423, 10.172], [9.726, 7.076, 4.424], [5.517, 3.122, 8.369], [7.358, 10.316, 1.962], [9.762, 1.495, 4.609], [9.674, 5.923, 0.434], [2.711, 1.53, 1.697], [2.849, 8.903, 4.805], [8.53, 10.047, 8.913], [10.458, 5.222, 2.692], [6.163, 8.813, 8.93], [7.307, 6.831, 10.293], [3.431, 1.656, 8.553]], "Si": [[9.288, 0.004, 4.869], [0.412, 4.478, 6.697], [0.231, 4.799, 0.968], [2.096, 8.344, 9.556], [8.936, 9.894, 1.91], [0.447, 2.16, 8.914], [6.969, 10.213, 8.935], [4.037, 3.086, 9.031], [5.915, 3.303, 6.795], [2.595, 0.384, 8.068], [3.882, 8.232, 1.356], [3.618, 10.301, 5.199], [5.936, 7.37, 9.566], [2.46, 2.848, 0.81], [3.479, 7.42, 4.385], [8.126, 5.021, 5.984], [6.626, 0.968, 1.136], [8.502, 6.957, 0.838], [9.164, 6.006, 3.444], [5.503, 6.169, 6.593], [6.335, 0.484, 6.028], [2.079, 5.502, 8.839], [3.95, 0.708, 2.34], [9.231, 2.037, 0.588]]}}, "structure_relaxed_by_dft": {"cubic_cell_side_angstrom": 10.555, "positions_angstrom": {"Mg": [[0.623, 8.155, 4.977], [1.624, 4.959, 3.648], [9.863, 3.218, 4.067], [10.079, 9.647, 8.027]], "O": [[2.761, 6.916, 9.051], [7.458, 3.675, 6.582], [6.234, 0.457, 10.206], [1.311, 5.611, 7.398], [9.735, 0.61, 1.217], [9.081, 8.494, 1.091], [3.989, 7.441, 2.796], [5.054, 4.618, 6.3], [9.456, 9.709, 3.439], [7.707, 0.093, 5.31], [9.485, 5.163, 6.777], [10.165, 9.641, 5.94], [3.168, 4.338, 8.512], [6.489, 0.496, 7.638], [9.952, 3.35, 1.165], [5.192, 10.01, 5.564], [2.41, 8.264, 0.629], [2.806, 0.263, 6.475], [4.905, 7.577, 0.263], [9.542, 2.05, 9.519], [5.365, 1.458, 2.014], [4.157, 9.783, 1.752], [0.73, 4.077, 5.168], [3.603, 0.717, 3.928], [5.493, 6.491, 8.22], [7.671, 2.192, 0.945], [7.075, 6.251, 6.117], [0.496, 3.178, 7.689], [8.077, 6.451, 2.333], [5.691, 2.006, 5.82], [1.795, 4.054, 1.737], [2.121, 6.611, 4.439], [3.902, 3.192, 0.094], [1.166, 5.037, 10.127], [0.606, 8.463, 9.055], [4.596, 7.025, 5.522], [0.973, 0.695, 8.296], [2.967, 9.587, 8.895], [8.509, 4.75, 4.363], [1.446, 2.412, 10.181], [9.758, 7.051, 4.445], [5.503, 3.127, 8.357], [7.37, 10.317, 1.937], [9.792, 1.478, 4.609], [9.675, 5.938, 0.404], [2.728, 1.549, 1.723], [2.891, 8.91, 4.781], [8.504, 10.035, 8.993], [10.458, 5.235, 2.671], [6.143, 8.825, 8.85], [7.318, 6.9, 10.285], [3.429, 1.649, 8.548]], "Si": [[9.299, 10.552, 4.872], [0.401, 4.477, 6.706], [0.204, 4.8, 0.955], [2.086, 8.325, 9.549], [8.941, 9.892, 1.908], [0.474, 2.145, 8.912], [6.95, 10.227, 8.95], [4.028, 3.079, 9.025], [5.894, 3.301, 6.783], [2.597, 0.366, 8.075], [3.878, 8.236, 1.343], [3.649, 10.301, 5.21], [5.943, 7.411, 9.547], [2.469, 2.852, 0.81], [3.498, 7.423, 4.369], [8.114, 5.022, 5.979], [6.623, 0.957, 1.125], [8.518, 6.98, 0.827], [9.172, 6.02, 3.441], [5.5, 6.17, 6.599], [6.345, 0.501, 6.053], [2.064, 5.485, 8.839], [3.965, 0.714, 2.347], [9.233, 2.025, 0.561]]}}, "run_times": ["a learned potential's quench at 7 K/ps in LAMMPS, 4 melts to a run, 4 runs (399 atoms): 3,526 to 4,240 s each on 4 vCPUs (AMD EPYC, Intel Xeon).", "a learned potential's quench of 6 small cells in LAMMPS (80 atoms): 248 s on 4 vCPUs (AMD EPYC).", "r²SCAN relaxation, 6 runs (80 to 82 atoms): 22 to 57 s each on 16 vCPUs (AMD EPYC).", "r²SCAN single point, 6 runs (80 to 82 atoms): 6 to 34 s each on 16 vCPUs (AMD EPYC, Intel Xeon).", "HSE06 single point, 6 runs (80 to 82 atoms): 16 to 47 s each on 16 vCPUs (AMD EPYC, Intel Xeon)."]}